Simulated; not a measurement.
{"property": "local vibrational modes of a defect", "host": "wurtzite AlN", "formula": "AlN", "defect": "C on a site of N paired with Ti on a site of Al", "symbol": "C_N–Ti_Al", "charge": "-1", "space_group_of_the_host": "P6_3mc", "series": ["Local modes of C on a site of N paired with another defect, in wurtzite AlN", "Local modes of C_N–Ti_Al in wurtzite AlN, by charge", "Local modes of C_N–Ti_Al(-1) across hosts"], "method": "Every value is calculated by DFT, and not measured, in the plane-wave PAW program VASP 6.6.1, and is in the meta-GGA r²SCAN unless it's under another method's name. The cell has 72 sites, on the lattice of r²SCAN in our DFT code, with one mean-value k-point, a cutoff of 500 eV and the PAW files Al, C_GW_new, N_GW_new and Ti_sv_GW. Its charge has a uniform background, and its forces no correction for that. Each run began with a rough one in PBEsol, from neutral atoms, whose mismatch in charge can set off a BRMIX warning there. The form and spin that it starts from were the lowest at this charge in HSE06, in a search of many sites, shapes and spins in our DFT code, on an earlier build, in which this charge is stable for some Fermi levels. That leaves out states whose carrier spreads into the host's bands. Such a search misses a lower form in about 4% of cases. r²SCAN relaxed that start, and moved the light atom (C#1) by ±0.02 Å along three axes. The other force constants began as the perfect supercell's in r²SCAN, with guessed springs for new bonds. Those that a local mode needs were then calculated, by further moves along it, until at least 95% of it lay along calculated moves. That analysis is by our own code. To compare methods, the screened hybrid HSE06 and the GGAs PBEsol and RPBE were each set to relax the defect in that cell, and to move one light atom there along its stiffest axis. All keep that one lattice. Each method's own would change its values. There is no dispersion term, spin–orbit coupling, temperature or zero-point expansion of the lattice.", "lab_check": "For modes of heavier atoms, r²SCAN passed a check against 45 measured lines in semiconductors, with none in an oxide. It found no mode for one. Its harmonic values of the rest were 2.0% off on average and 9% at worst, and its changes between defects in one host were 8% off, with the right sign in 269 of the 270 that were over 3%. HSE06 was about 2% off, and PBEsol and RPBE 3 to 4% too low. Over both H and heavier atoms, 45 isotope shifts were 4.6% off. Most of the measured lines were read in abstracts, reviews and tables, and no mode in a gap of the host's bands was among them.", "known_error": "In 95 defects in oxides, nitrides and other crystals with wide gaps, a cell of about twice this size changed local modes by 0.5% on average and 2.6% at most, but for one that relaxed otherwise. A 2×2×2 k-mesh changed those of about 120 defects by 0.2% on average and 3% at most. Harder PAW files at 950 eV changed 115 defects' modes by 0.5% on average and 7% at most. Moving every atom changed three defects' by at most 0.2%. A mode near a band's edge can count as local in one cell and not in another, and one can be missed if it's weakly localised, above all in a gap, or if it lies mostly on a displaced neighbour. Under 1,000 cm⁻¹ HSE06's values, which come from its forces, are now and then rough. ", "definitions": "A local mode here lies outside the perfect crystal's phonon bands (over 1% above their top, or in a gap and 2.5% clear of them), and has at least 30% of its kinetic energy on the light atoms and their neighbours. The defect's other atoms may have modes of their own, which are given apart, and only where they were calculated and lie over 2% above the bands. The point group is that of the atoms within about 3 Å of the defect, to 0.05 Å. Modes that it makes degenerate are given as one, at their mean, since the cell's shape and its k-points can split them, and can lower the point group too. Wavenumbers are harmonic unless they're called anharmonic, and are for each element's commonest isotope. Whether a mode shows in infrared absorption or Raman scattering isn't calculated. A light atom's force constants and own wavenumbers are with every other atom held, along its three principal axes, and aren't lines of a spectrum. Its quartiles are those of the wavenumbers among which its kinetic energy along that axis is shared once all atoms move. Inside the host's bands these are rough, since they rest mostly on the perfect crystal's force constants, and are no sharp lines. A small v is a vacancy.", "structure_in_r²SCAN": {"shape": "One Ti lies on a 4-fold site of Al, with 1 C at 1.92 Å and 3 N at 2.02 to 2.10 Å. One C lies on a 4-fold site of N, with 3 Al at 1.89 to 1.92 Å and 1 Ti at 1.92 Å. Those two atoms are 1.92 Å apart.", "point_group": "Cs", "atoms_Å": {"C#1": "0.000 0.000 0.000", "Al#2": "-1.529 0.944 0.600", "Al#3": "0.062 -1.797 0.600", "Ti#4": "1.615 0.924 0.478", "Al#5": "0.049 0.026 -1.921"}, "largest_force_left_eV/Å": 0.008}, "electrons_in_r²SCAN": {"net_spin_μB": 1, "moments_in_the_atoms'_spheres_μB": {"Ti#4": 0.72}, "least_gap_within_one_spin_at_the_k_point_eV": 0.94, "energies_of_other_net_spins_above_it_unrelaxed_eV": {"3 μB": 3.55}}, "top_of_the_host's_phonon_bands_in_r²SCAN": "898 cm⁻¹, from the force constants of a perfect cell of 160 sites. Those lack the long-range field of the longest longitudinal optical waves, which may lie higher, or in a gap. Without that field a gap among the optical bands can also close, and a mode in it then isn't listed.", "local_modes": "In r²SCAN none was found about C#1, whose motion is shared among the host's own modes, or only weakly localised.", "light_atoms_in_r²SCAN": [{"atom": "C#1", "neighbours_Å": {"Al#2": 1.895, "Al#3": 1.896, "Ti#4": 1.921, "Al#5": 1.922}, "principal_axes": [{"axis": "-0.92 -0.40 0.05", "force_constant_eV/Å²": 26.3, "own_wavenumber_cm⁻¹": 772, "quartiles_cm⁻¹": [740, 870, 870]}, {"axis": "-0.40 0.92 0.01", "force_constant_eV/Å²": 25.1, "own_wavenumber_cm⁻¹": 754, "quartiles_cm⁻¹": [730, 790, 870]}, {"axis": "0.05 0.01 1.00", "force_constant_eV/Å²": 21.5, "own_wavenumber_cm⁻¹": 698, "quartiles_cm⁻¹": [670, 770, 770]}]}], "own_wavenumber_of_C#1_along_its_stiffest_axis": {"by_method_cm⁻¹": {"r²SCAN": 772, "HSE06": 771, "PBEsol": 758, "RPBE": 760}, "methods'_range_as_%_of_their_mean": 1.9}, "bonds_by_method_Å": {"mean from C#1 to Al#2, Al#3 and Al#5": {"r²SCAN": 1.904, "HSE06": 1.903, "PBEsol": 1.911, "RPBE": 1.906}}, "host_crystal": {"primitive_cell_Å": ["3.1071 0.0000 0.0000", "-1.5536 2.6908 0.0000", "0.0000 0.0000 4.9789"], "supercell_matrices": {"72 sites": [[-3, -1, -1], [3, 1, -1], [0, -3, 1]]}}, "run_times": ["r²SCAN relaxation, force constants and local modes, in VASP, in the small cell (72 atoms): 2,205 s on 16 vCPUs (AMD EPYC).", "HSE06 relaxation and displacements, in VASP, in the small cell (72 atoms): 1,706 s on 32 vCPUs (AMD EPYC).", "PBEsol relaxation and displacements, in VASP, in the small cell (72 atoms): 431 s on 16 vCPUs (AMD EPYC).", "RPBE relaxation and displacements, in VASP, in the small cell (72 atoms): 336 s on 16 vCPUs (AMD EPYC).", "r²SCAN single point at another spin, in VASP, in the small cell (72 atoms): 127 s on 16 vCPUs (Intel Xeon)."]}